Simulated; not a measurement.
{"formula": "ZrAtBr3", "space_group": "Cc", "property": "relaxed structure and formation energy", "method": {"name": "r²SCAN+rVV10", "program": "our DFT code", "known_error": "On crystals of molecules or chains in our tests, it missed measured formation enthalpies by 0.07 eV per atom and volumes by 3% on average."}, "notes": ["A learned potential took the relaxation's first steps, and DFT finished it. No distortion of lower symmetry was looked for, except any that an order of spins or orbitals brings, so the crystal may be unstable against one.", "The values with spin–orbit coupling rest on a further run, with no atom moved. All the others leave it out. In our tests on six compounds, our DFT code and VASP differed by 0.01 eV per atom on average in the coupling's effect on the formation energy.", "The hull is built from a list of measured and predicted phases of these elements, in the same method. Most of those were relaxed by a learned potential and then loosely by DFT, which in a few left the potential's cell as it was.", "A label such as Br1 counts that element's sites, in the structure's order.", "Our list of phases has no other structure of this formula, so none was compared.", "Nearly all the compounds of At from which the hull is built are copies of like elements' compounds, so a missing competing phase is likelier than usual.", "Spin–orbit coupling, left out unless a result names it, is strong in At. In our r²SCAN tests it raised four astatides' formation energies by 0.2 eV per At atom, lowered KAtF₄'s by as much, and narrowed the astatides' gaps by up to 0.9 eV.", "Astatine has no stable isotope, so this crystal is radioactive.", "The gap of a halide in r²SCAN+rVV10 is typically 25 to 35% too narrow, by our tests.", "With spin–orbit coupling a gap in r²SCAN+rVV10 is usually too narrow, so it needn't be nearer the real one than the gap without."], "structure": {"cell": {"a": 7.9, "b": 16.814, "c": 6.569, "beta": 124.72}, "sites": [["Zr", "4a", 0, 0.0752, 0], ["At", "4a", 0.2254, 0.3173, 0.4871], ["Br", "4a", 0.2316, 0.0504, 0.4865], ["Br", "4a", 0.245, 0.1727, 0.0167], ["Br", "4a", 0.2705, 0.4488, 0.0146]], "relaxed_in": "r²SCAN+rVV10", "before_relaxation": {"source": "a guess, made by putting other elements into another crystal's structure, with its cell estimated from like compounds, by learned potentials and a fit to DFT's volumes", "space_group": "Cc", "cell": {"a": 8.062, "b": 17.128, "c": 6.618, "beta": 121.41}, "sites": [["Zr", "4a", 0, 0.0746, 0], ["At", "4a", 0.2192, 0.3196, 0.4788], ["Br", "4a", 0.214, 0.0493, 0.4636], ["Br", "4a", 0.2326, 0.1715, 0.0073], ["Br", "4a", 0.2841, 0.4511, 0.0384]]}}, "values": {"formation_energy_eV_per_atom": -1.373, "energy_above_hull_meV_per_atom": 10, "band_gap_eV": 2.09, "gap_is_direct": false, "least_direct_gap_eV": 2.14, "density_g_per_cm3": 5.01, "volume_Å3_per_atom": 35.86, "magnetic_order": "none", "formation_energy_with_spin_orbit_eV_per_atom": -1.343, "band_gap_with_spin_orbit_eV": 1.58, "least_direct_gap_with_spin_orbit_eV": 1.61, "dimensions_of_bonding": 1, "is_polar": true, "nearest_neighbours_Å": {"Zr–Br": 2.49, "Zr–At": 2.79}, "neighbours": {"Zr": "5 Br at 2.49 to 2.83 Å and 1 At at 2.79 Å [ZrBr₅At octahedron, uneven bonds, angles 82 to 98°]", "At": "1 Zr at 2.79 Å", "Br1": "2 Zr at 2.66 and 2.83 Å (98° apart)", "Br2": "1 Zr at 2.49 Å", "Br3": "2 Zr at 2.65 and 2.83 Å (98° apart)"}, "lowest_mixture_of_other_formulas": [{"formula": "ZrBr4", "space_group": "P2/c", "share_of_atoms": 0.75, "formation_energy_eV_per_atom": -1.582, "structure_is_by_analogy": true}, {"formula": "ZrAt4", "space_group": "C2/c", "share_of_atoms": 0.25, "formation_energy_eV_per_atom": -0.785, "structure_is_by_analogy": true}], "energy_above_that_mixture_meV_per_atom": 10}, "notes_on_the_results": {"notes": ["Through its 5 Br, Zr shares edges with 2 Zr. That count leaves out At.", "The strongest bonds, judged by their lengths, form chains, and the shortest contact between those is At–Br at 3.91 Å.", "The formation energy is relative to ω-Zr (lower in r²SCAN+rVV10 than its usual form), solid At₂ (a calculated form, as the solid has never been made) and solid Br₂.", "The relaxed crystal is itself among the listed phases, one built by analogy with a form of ZrIBr₃.", "No moments survive from a start with parallel spins.", "The band gap is indirect, from a point near k = (0.07, 1, 0.31) to a point near k = (0.17, 0.99, −0.48). At their nearest, the two edges' k-points lie 0.20 Å⁻¹ apart. The least direct gap lies at a point near k = (0.04, 1, −0.44). Here k is in the reciprocal axes of the conventional cell."]}, "run_times": {"relaxation_and_ground_state": ["The learned potential PET-MAD, first guess at the structure, which DFT may not use (10 atoms): 12 s on 4 vCPUs (Intel Xeon).", "Our DFT code, r²SCAN+rVV10 single point, 2 runs (10 atoms): 32 s (20 k-points) and 90 s (24 k-points, spin-polarised) on 4 vCPUs (Intel Xeon).", "Our DFT code, r²SCAN+rVV10 relaxation, unconverged (10 atoms, 24 k-points, 31 steps): 6.8 min on 16 vCPUs (Intel Xeon).", "Our DFT code, r²SCAN+rVV10 relaxation, 2 runs (10 atoms, 2 steps): 21 s (36 k-points) and 32 s (120 k-points) on 16 vCPUs (Intel Xeon).", "Our DFT code, r²SCAN+rVV10 single point with band energies, 3 runs (10 atoms, 36 k-points): from 14 s (bands at 41 k-points) to 20 s (bands at 30 k-points) on 16 vCPUs, summing to 50 s.", "Our DFT code, r²SCAN+rVV10+SOC single point with band energies, 2 runs (10 atoms, 20 k-points): 47 s (bands at 12 k-points) and 4.3 min (with a search for the band edges over many further k-points) on 16 vCPUs (Intel Xeon).", "Together these used 3.8 vCPU-hours."]}}